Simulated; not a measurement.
{"property": "cleavage with guests", "host": "NiAl", "host_structure": "B2", "plane": "(1 1 0)", "guest": "Fe on Al sites", "coverage": "2.16 per nm², which is 1 in 4 of the plane's own cells", "series": ["The cleavage of B2 NiAl on (1 1 0), with guests on Al sites, 1 in 4 cells", "The cleavage of B2 NiAl on (1 1 0), with Fe on Al sites"], "definition": "The guests lie in an ordered sheet at the cut. The work of separation is the energy to part the crystal at a cut, per unit area, and so is the sum of the two new faces' energies. The rigid one moves the two sides apart with no atom relaxed, and the traction is its slope with the opening. The relaxed work's change for each guest is the guest's energy on the new face less that in the crystal, which is the segregation energy in Rice and Wang's theory of embrittlement. A negative one weakens the crystal. The number of guests is fixed, as in a fast fracture, and every cell is neutral. The relaxed work takes them from their lowest form in the crystal to their lowest on a face, and the rigid one parts the crystal as it has relaxed around them. The rigid values are those of one cut. The cut one layer further along, or one that leaves the guests on the other half, can be weaker. Other defects of the same atoms in the crystal, such as an interstitial guest beside a vacancy, weren't searched, and may be lower. The z axis is the plane's normal, so a slab's upper face is (1 1 0).", "method": "r²SCAN in VASP 6.6.1 (a patched build), on 56 sites that are 14.2 Å thick, in a cell of 7.01 × 7.01 Å at 71°, with about 12.5 Å of vacuum once they're apart. The learned potential PET-MAD ranked the plane's cuts, of which r²SCAN's lowest was taken, and searched the clean faces for a reconstruction in this cell. It then relaxed the guest from the faces' outermost Al sites, and from each sort of Al site in the crystal, in 22 relaxations. r²SCAN relaxed the lowest forms, and every value and structure here is DFT's. In the crystal the plane's lattice and the cell's lean were held, and its height relaxed on the coarser mesh, so the traction at no opening isn't quite zero. The guest started from 9 and 3 μB, which VASP spreads over all its valence electrons, so that its d shell gets under half. In the guest's relaxations, the host's own atoms were given moments only on a face whose clean form has some. Proposed forms in which a layer peels off were left out, since in a metastable crystal they begin another phase. So were clean faces on which the search's heat or hard shakes had put an atom on another element's site, or sunk one metal below another, which takes diffusion. The slab's middle, with 8 of its atoms, was held as in the crystal. The rest was relaxed on 15 k-points, and the energy is on 36 k-points, with Methfessel–Paxton smearing of 0.2 eV and, where its faces differ, a dipole correction. A relaxation had that only if the slab has a gap and its two vacuum levels differ by over 1 eV. The closed cell has the same points in the plane, and its cut was opened by lengthening its third vector, with fewer points along that as it opens, which can move the curve's tail by up to 3% of the work. All values are from plane waves to 600 eV and the PAW datasets Ni_sv_GW, Al and Fe_sv_GW. Stresses were corrected for the basis's Pulay stress. Moments, parallel on each face, were tried on any d elements among the atoms that lose bonds. A magnetic state is given if it's over 4 meV lower, so where moments are just setting in, a traction can be too high by a few per cent of the peak. PBEsol, RPBE and r²SCAN+rVV10 repeated the key energies, and the traction at r²SCAN's peak, as single points on its structures, strained to their own lattices, but for r²SCAN+rVV10, which is on r²SCAN's. The other functionals had the starting moments of r²SCAN's magnetic states, and tried no others. Bader's charges are from critic2. Neighbours are listed out to 3.02 Å, or to 1.22 times the nearest one's distance if that is more, and gaps are those on the k-mesh. There is no spin–orbit coupling, zero-point motion or temperature.", "known_errors": "Values of this sort haven't been checked against measurements. In a few tests, a finer k-mesh, a thicker slab or single points in a second code, our DFT code, moved a guest's change in the relaxed work by about 0.01 eV, or under 1% of its cell's work. A harder search of 9 random cases moved none by over 0.01 eV. Those forms are included, but a face, or a guest on a site, may have a lower one too. The changes in the rigid work and the traction depend far more on the guest's form, and on how it lies to the cut: with N in AlN, two equally low forms give the first as 0.0 and −1.0 eV. ", "doubts": ["Some of these results are doubtful; see the notes after them."], "change_in_the_relaxed_work_eV_per_guest": {"r2SCAN": 0.26, "PBEsol": 0.37, "RPBE": 0.22, "r2SCAN+rVV10": 0.3}, "agreement_on_that_change": "The methods agree on the sign. They span 0.15 eV, or 52% of their mean size.", "change_in_the_relaxed_work_percent": {"r2SCAN": 2.6, "PBEsol": 3.5, "RPBE": 2.6, "r2SCAN+rVV10": 2.6}, "change_in_the_rigid_work_eV_per_guest": {"r2SCAN": 0.22, "PBEsol": 0.32, "RPBE": 0.2, "r2SCAN+rVV10": 0.26}, "change_in_the_peak_traction_percent": {"r2SCAN": 1.1, "PBEsol": 1.7, "RPBE": 1.1, "r2SCAN+rVV10": 1.6}, "agreement_on_the_traction's_change": "A method is within 1.5 percentage points of zero, so the sign is unsure. The methods span 0.6 percentage points, or 44% of their mean size.", "relaxed_work_of_separation_J_per_m2": {"with_guests": {"r2SCAN": 3.65, "PBEsol": 3.75, "RPBE": 2.95, "r2SCAN+rVV10": 4.14}, "clean": {"r2SCAN": 3.55, "PBEsol": 3.62, "RPBE": 2.88, "r2SCAN+rVV10": 4.03}}, "peak_traction_GPa": {"with_guests": {"r2SCAN": 28.3, "PBEsol": 27.5, "RPBE": 23.1, "r2SCAN+rVV10": 29.5}, "clean": {"r2SCAN": 28.0, "PBEsol": 27.0, "RPBE": 22.9, "r2SCAN+rVV10": 29.0}}, "cut": {"bonds_broken_in_the_cell": "16 Ni–Al of 2.48 Å, 8 Ni–Ni of 2.86 Å, 8 Al–Al of 2.86 Å", "outermost_atoms": "4 Ni + 4 Al on both faces", "gap_between_its_atomic_planes_ang": 2.02}, "perfect_crystal_r2SCAN": {"space_group": "Pm-3m (221)", "conventional_cell_to_which_the_indices_refer": {"a_ang": 2.86}, "atoms": [{"element": "Ni", "neighbours_ang": "8 Al at 2.477, 6 Ni at 2.860", "bader_charge_e": -1.86}, {"element": "Al", "neighbours_ang": "8 Ni at 2.477, 6 Al at 2.860", "bader_charge_e": 1.86}]}, "guest_in_the_crystal_r2SCAN": {"distance_from_the_cut's_middle_ang": 1.01, "neighbours_ang": "8 Ni at 2.473, 6 Al at 2.849", "bader_charge_e": 0.37, "moment_muB": 3.06, "expansion_along_the_normal_ang": -0.01, "starts_on_the_coarser_mesh": [{"start": "one of the search's, from 9 μB on the guest", "ended": "as the one given"}, {"start": "one of the search's, from 3 μB on the guest", "energy_eV": 0.0}], "structure": {"cell_ang": [[5.721, -4.045, 0.0], [5.721, 4.045, 0.0], [0.0, -2.023, 14.146]], "atoms_ang": ["Ni 0.000 2.024 1.009", "Al -1.430 -0.006 0.999", "Ni -0.001 4.045 3.031", "Al -1.430 2.022 3.026", "Ni 0.000 6.067 5.052", "Al -1.430 4.044 5.051", "Ni 0.000 8.091 7.075", "Al -1.430 6.069 7.074", "Ni -0.001 10.114 9.096", "Al -1.430 8.091 9.100", "Ni -0.004 12.134 11.116", "Al -1.430 10.119 11.126", "Ni 0.001 14.152 13.135", "Ni 2.864 2.024 1.010", "Al 1.430 0.001 1.009", "Ni 2.862 4.045 3.030", "Al 1.431 2.022 3.027", "Ni 2.860 6.067 5.051", "Al 1.431 4.045 5.051", "Ni 2.860 8.091 7.073", "Al 1.431 6.068 7.074", "Ni 2.862 10.113 9.094", "Al 1.431 8.091 9.098", "Ni 2.860 12.135 11.116", "Al 1.430 10.112 11.116", "Ni 2.859 14.165 13.137", "Al 1.424 12.136 13.136", "Ni 5.717 2.024 1.010", "Al 4.291 0.008 1.000", "Ni 5.720 4.045 3.030", "Al 4.291 2.023 3.031", "Ni 5.721 6.067 5.051", "Al 4.291 4.046 5.052", "Ni 5.721 8.091 7.073", "Al 4.291 6.068 7.074", "Ni 5.720 10.113 9.094", "Al 4.291 8.090 9.095", "Ni 5.721 12.135 11.116", "Al 4.291 10.106 11.126", "Ni 5.722 14.165 13.137", "Al 4.291 12.136 13.136", "Ni 8.581 2.024 1.009", "Al 7.151 0.001 1.009", "Ni 8.582 4.045 3.031", "Al 7.150 2.022 3.027", "Ni 8.581 6.067 5.052", "Al 7.150 4.045 5.051", "Ni 8.581 8.091 7.075", "Al 7.150 6.068 7.074", "Ni 8.583 10.114 9.096", "Al 7.150 8.091 9.098", "Ni 8.585 12.134 11.116", "Al 7.151 10.112 11.116", "Ni 8.580 14.152 13.135", "Al 7.157 12.136 13.136", "Fe -1.430 12.136 13.136"]}}, "guest_on_a_face_r2SCAN": {"face": "upper", "height_over_the_host's_outermost_atom_ang": -0.05, "neighbours_ang": "6 Ni at 2.490, 2 Al at 2.839, 2 Al at 2.886", "bader_charge_e": 0.4, "moment_muB": 3.25, "work_function_eV": 4.84, "moment_muB_per_cell": 4.32, "starts_on_the_coarser_mesh": [{"start": "one of the search's, from 9 μB on the guest", "ended": "as the one given"}, {"start": "one of the search's, from 3 μB on the guest", "energy_eV": 0.0}], "structure": {"cell_ang": [[5.721, -4.045, 0.0], [5.721, 4.045, 0.0], [0.0, 0.0, 24.6]], "atoms_ang": ["Ni 0.000 2.023 6.356", "Al -1.430 0.001 6.173", "Ni 0.001 4.046 8.297", "Al -1.430 2.023 8.260", "Ni 0.000 6.068 10.273", "Al -1.430 4.046 10.300", "Ni 0.000 8.091 12.318", "Al -1.430 6.068 12.318", "Ni -0.003 10.112 14.361", "Al -1.430 8.091 14.342", "Ni -0.018 12.136 16.370", "Al -1.430 10.098 16.379", "Ni 0.011 14.162 18.275", "Ni 2.860 2.023 6.356", "Al 1.430 0.001 6.173", "Ni 2.860 4.046 8.296", "Al 1.430 2.023 8.260", "Ni 2.860 6.069 10.273", "Al 1.431 4.046 10.302", "Ni 2.860 8.091 12.318", "Al 1.430 6.068 12.318", "Ni 2.863 10.115 14.361", "Al 1.437 8.091 14.336", "Ni 2.833 12.136 16.339", "Al 1.430 10.114 16.364", "Ni 2.849 14.157 18.275", "Al 1.408 12.136 18.477", "Ni 5.721 2.023 6.356", "Al 4.290 0.001 6.176", "Ni 5.721 4.046 8.296", "Al 4.290 2.023 8.260", "Ni 5.721 6.069 10.273", "Al 4.290 4.046 10.302", "Ni 5.721 8.091 12.318", "Al 4.290 6.068 12.318", "Ni 5.718 10.115 14.361", "Al 4.290 8.091 14.340", "Ni 5.748 12.136 16.339", "Al 4.290 10.129 16.379", "Ni 5.732 14.157 18.275", "Al 4.290 12.136 18.451", "Ni 8.581 2.023 6.356", "Al 7.151 0.001 6.173", "Ni 8.580 4.046 8.297", "Al 7.151 2.023 8.260", "Ni 8.581 6.068 10.273", "Al 7.150 4.046 10.302", "Ni 8.581 8.091 12.318", "Al 7.151 6.068 12.318", "Ni 8.584 10.112 14.361", "Al 7.144 8.091 14.336", "Ni 8.599 12.136 16.370", "Al 7.151 10.114 16.364", "Ni 8.570 14.162 18.275", "Al 7.172 12.136 18.477", "Fe -1.430 12.136 18.422"]}}, "clean_slab_r2SCAN": {"work_function_eV": 4.87, "largest_move_from_the_crystal's_sites_ang": 0.11}, "rigid_opening_with_guests_r2SCAN": {"columns": ["opening_ang", "energy_J_per_m2", "traction_GPa", "largest_moment_muB"], "rows": ["0 | 0.0 | -0.14 | 3.06", "0.25 | 0.32 | 22.2 | 3.13", "0.45 | 0.831 | 27.7 | 3.16", "0.53 | 1.055 | 28.3 | 3.17", "0.65 | 1.39 | 27.5 | 3.19", "0.9 | 2.038 | 23.8 | 3.2", "1.4 | 2.963 | 13.9 | 3.21", "2.2 | 3.565 | 3.76 | 3.23", "apart | 3.821 | – | 3.23"]}, "rigid_opening_clean_r2SCAN": {"columns": ["opening_ang", "energy_J_per_m2", "traction_GPa"], "rows": ["0 | 0.0 | 0.17", "0.25 | 0.322 | 21.9", "0.45 | 0.831 | 27.7", "0.52 | 1.025 | 28.0", "0.65 | 1.386 | 27.3", "0.9 | 2.027 | 23.4", "1.4 | 2.935 | 13.7", "2.2 | 3.5 | 3.41", "apart | 3.744 | –"]}, "notes_on_the_results": {"doubts": ["A trial of moments didn't converge, so a lower magnetic state may have been missed."]}, "run_times": ["r²SCAN relaxation of the crystal, in VASP (2 atoms): 230 s on 16 vCPUs (AMD EPYC).", "a search of cuts and their faces on the learned potential PET-MAD (14 atoms): 77 s on 16 vCPUs (AMD EPYC).", "r²SCAN relaxation of a slab, in VASP (14 atoms): 1,736 s on 16 vCPUs (AMD EPYC).", "r²SCAN trial of moments, in VASP (14 atoms): 523 s on 16 vCPUs (AMD EPYC).", "r²SCAN relaxation of a slab, from a shake, in VASP (14 atoms): 1,610 s on 16 vCPUs (AMD EPYC).", "a search of faces in a wider cell on the learned potential PET-MAD (56 atoms): 253 s on 16 vCPUs (Intel Xeon).", "r²SCAN relaxation of a slab, in VASP, 5 runs (56 atoms): 1,291 to 9,239 s each on 32 vCPUs (AMD EPYC).", "r²SCAN trial of moments, in VASP (56 atoms): 5,514 s on 32 vCPUs (Intel Xeon).", "r²SCAN relaxation of a slab, from a shake, in VASP (56 atoms): 6,139 s on 32 vCPUs (AMD EPYC).", "a search of a guest's sites on the learned potential PET-MAD (56 atoms): 89 s on 16 vCPUs (AMD EPYC).", "r²SCAN single point of the closed cell, in VASP, 3 runs (56 atoms): 1,421 to 10,631 s each on 32 vCPUs (AMD EPYC).", "r²SCAN single point of a slab, in VASP, 4 runs (56 atoms): 3,327 to 28,828 s each on 32 vCPUs (AMD EPYC).", "r²SCAN single point of a partly opened cut, in VASP, 14 runs (56 atoms): 2,170 to 15,261 s each on 32 vCPUs (AMD EPYC, Intel Xeon).", "PBEsol relaxation of the crystal, in VASP (2 atoms): 21 s on 16 vCPUs (AMD EPYC).", "PBEsol single point of the closed cell, in VASP, 2 runs (56 atoms): 3,093 to 3,752 s each on 32 vCPUs (Intel Xeon).", "PBEsol single point of a slab, in VASP, 4 runs (56 atoms): 1,531 to 7,806 s each on 32 vCPUs (AMD EPYC, Intel Xeon).", "PBEsol single point of a partly opened cut, in VASP, 2 runs (56 atoms): 1,914 to 4,769 s each on 32 vCPUs (AMD EPYC).", "RPBE relaxation of the crystal, in VASP (2 atoms): 35 s on 16 vCPUs (AMD EPYC).", "RPBE single point of the closed cell, in VASP, 2 runs (56 atoms): 1,835 to 6,139 s each on 32 vCPUs (AMD EPYC, Intel Xeon).", "RPBE single point of a slab, in VASP, 4 runs (56 atoms): 2,106 to 9,518 s each on 32 vCPUs (AMD EPYC).", "RPBE single point of a partly opened cut, in VASP, 2 runs (56 atoms): 2,249 to 7,102 s each on 32 vCPUs (AMD EPYC).", "r²SCAN+rVV10 single point of the closed cell, in VASP, 2 runs (56 atoms): 1,613 to 8,701 s each on 32 vCPUs (AMD EPYC).", "r²SCAN+rVV10 single point of a slab, in VASP, 4 runs (56 atoms): 2,456 to 12,266 s each on 32 vCPUs (AMD EPYC, Intel Xeon).", "r²SCAN+rVV10 single point of a partly opened cut, in VASP, 2 runs (56 atoms): 2,231 to 6,833 s each on 32 vCPUs (AMD EPYC).", "r²SCAN relaxation of the crystal with its guest, in VASP, 2 runs (56 atoms): 4,516 to 4,940 s each on 32 vCPUs (AMD EPYC)."]}